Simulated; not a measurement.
{"formula": "Ag3TaSe3S", "space_group": "R3m", "property": "lattice thermal conductivity", "of": {"temperature_K": 300}, "method": {"name": "the phonons' Boltzmann equation with three-phonon, four-phonon and isotope scattering, and wave-like tunnelling between branches, on forces from r²SCAN+rVV10", "program": "The DFT code, phono3py 4.13 and FourPhonon 1.3, with our own scripts for the force constants", "known_error": "In our test of r²SCAN near 300 K on 44 crystals that are bonded in three dimensions, it lay typically 13% above single crystals' measured values and 50% above polycrystals', and one in ten was off by a factor of 2."}, "notes": ["Se and S are ordered here on sites with like surroundings, over which a real sample may mix them at random. The conductivity is the ordered model's. Scattering by disorder is left out, so the disordered alloy's may be several times lower, above all where it mixes unlike masses.", "The conductivity is a mean over directions, for the perfect lattice as it is at 0 K, whether or not that survives to this temperature.", "The force constants were fitted to the forces in 170 randomly displaced supercells, with Born charges found by perturbation theory with r²SCAN.", "The strongest bonds set the cubic forces' share, which says little of a loosely held atom.", "The carriers' medians are weighted by the heat that each mode carries, and that of the free path needn't be the product of the other two. These medians follow whichever modes still carry the heat, so more scattering can raise them.", "Branches are counted from the lowest at each wavevector.", "The phonons' mesh has 1,701 wavevectors, and a listed mode's share of the heat is that of all its equivalent wavevectors together. The modes nearest Γ also stand for the longer waves that the mesh misses, so their shares, and those of the lowest frequencies, depend on the mesh. The four-phonon rates are sampled at random, so the lifetime and share of a mode that is scattered mostly that way can be far off.", "Tunnelling between branches is in the conductivity, and is left out of the shares of the heat and of the medians.", "Wavevectors q are in the reciprocal axes of the conventional cell.", "The values leave out spin–orbit coupling.", "The remaining notes are on the crystal's structure and ground state.", "r²SCAN+rVV10 puts Cu's and Ag's filled d levels too high, so such a compound's gap is typically 0.6 to 1.1 eV too narrow, and can close."], "values": {"conductivity_W_per_m_K": 1.6, "conductivity_by_axis_W_per_m_K": {"a": 1.5, "b": 1.5, "c": 1.9}, "isotopically_pure_conductivity_W_per_m_K": 1.6, "conductivity_in_100_nm_grains_W_per_m_K": 1.0, "conductivity_by_axis_within_one_100_nm_grain_W_per_m_K": {"a": 0.99, "b": 0.99, "c": 1.1}, "frequency_below_which_heat_is_carried_in_100_nm_grains_cm-1": {"50%": 24, "90%": 49}, "percent_of_heat_by_the_lowest_three_branches_in_100_nm_grains": 70, "lattice_thermal_diffusivity_mm2_per_s": 1.2, "isochoric_heat_capacity_MJ_per_m3_K": 1.38, "heat_carriers": {"median_free_path_nm": 55, "median_speed_km_per_s": 1.5, "median_lifetime_ps": 33, "percent_of_heat_capacity_that_carries_half_the_heat": 0.65}, "frequency_below_which_heat_is_carried_cm-1": {"50%": 20, "90%": 45}, "percent_of_heat_by_frequency_cm-1": {"0 to 10": 16, "10 to 20": 37, "20 to 30": 26, "30 to 40": 6, "40 to 50": 10, "50 to 60": 3, "over 60": 3}, "percent_of_heat_by_branch": {"1": 26, "2": 33, "3": 21, "4": 5, "5": 6, "6": 5, "7 to 24": 3}, "modes_that_carry_the_most_heat": [{"branch": 2, "at": "q = (1/9, 0, 0)", "equivalent_wavevectors": 6, "frequency_cm-1": 8, "speed_km_per_s": 1.9, "lifetime_ps": 160, "percent_of_heat": 4.2}, {"branch": 3, "at": "q = (1/9, 0, 0)", "equivalent_wavevectors": 6, "frequency_cm-1": 13, "speed_km_per_s": 2.7, "lifetime_ps": 72, "percent_of_heat": 4.0}, {"branch": 1, "at": "q = (0, 1/9, 1/7)", "equivalent_wavevectors": 6, "frequency_cm-1": 8, "speed_km_per_s": 1.6, "lifetime_ps": 160, "percent_of_heat": 2.6}, {"branch": 3, "at": "q = (0, 0, 1/7)", "equivalent_wavevectors": 2, "frequency_cm-1": 11, "speed_km_per_s": 2.4, "lifetime_ps": 180, "percent_of_heat": 2.6}, {"branch": 1, "at": "q = (1/9, 0, 0)", "equivalent_wavevectors": 6, "frequency_cm-1": 7, "speed_km_per_s": 1.6, "lifetime_ps": 130, "percent_of_heat": 2.5}, {"branch": 2, "at": "q = (1/9, 1/9, 1/7)", "equivalent_wavevectors": 12, "frequency_cm-1": 13, "speed_km_per_s": 1.9, "lifetime_ps": 64, "percent_of_heat": 2.4}, {"branch": 3, "at": "q = (1/9, 1/9, 1/7)", "equivalent_wavevectors": 12, "frequency_cm-1": 26, "speed_km_per_s": 2.5, "lifetime_ps": 34, "percent_of_heat": 2.3}, {"branch": 2, "at": "q = (1/9, 0, 1/7)", "equivalent_wavevectors": 6, "frequency_cm-1": 7, "speed_km_per_s": 1.1, "lifetime_ps": 290, "percent_of_heat": 2.2}], "heat_capacity_weighted_anharmonic_linewidth_percent_of_frequency": 3.1, "that_linewidth_without_four_phonon_scattering_percent": 1.6, "cubic_forces_at_classical_thermal_displacements_percent_of_harmonic": 20, "four_phonon_percent_of_heat_carrying_phonons_scattering": 35, "tunnelling_percent_of_conductivity": 4}, "structure": {"cell": {"a": 8.52, "c": 10.894}, "sites": [["Ag", "9b", 0.1667, 0.8333, 0], ["Ta", "3a", 0, 0, 0.1669], ["Se", "9b", 0.1588, 0.8412, 0.2408], ["S", "3a", 0, 0, 0.9541]], "relaxed_in": "r²SCAN+rVV10", "starting_structure": "a guess, made by putting other elements into another crystal's structure, and relaxing or resizing it with learned potentials"}, "ground_state": {"method": "r²SCAN+rVV10", "program": "dft", "energy_above_hull_meV_per_atom": 37, "magnetic_order": "none"}, "notes_on_the_results": {"notes": ["The conductivity would be 78% higher without four-phonon scattering, and 2% lower in the relaxation-time approximation. The rise without four-phonon scattering is more than those collisions' share suggests, partly since it rests on modes with little other scattering, which are sampled coarsely.", "Our own correction for the longest sound waves, which phono3py's mesh samples poorly, gives 11% of the conductivity.", "The grains' walls are taken to scatter every phonon. The conductivity in grains includes 0.06 W/(m K) of tunnelling, which was calculated again with the walls' scattering added to the modes' widths. The values by axis within one grain include tunnelling.", "Tunnelling isn't calculated again for the mean values without four-phonon scattering and with one isotope of each element, but is held at 0.06 W/(m K).", "By the fitted force constants, the lowest optical mode at Γ is 32 cm⁻¹, moving the atoms mostly perpendicular to c, with 72% of its kinetic energy on Ag and 28% on Se; and the lowest mode of the waves that double the cell, at q = (0, 1/2, 1), is 13 cm⁻¹, with 71% of its kinetic energy on Ag and 26% on Se. Under 40 cm⁻¹ the fit can be off by tens of cm⁻¹, and can hide a weak instability. A mode can be low because its atoms are heavy, so these shares needn't show which atom is held most loosely.", "A separate calculation of its harmonic spectrum, by frozen waves, found no imaginary mode at its own wavevectors."]}, "run_times": {"this_property": ["Drawing of randomly displaced supercells: 2 s on 4 vCPUs (AMD EPYC).", "r²SCAN+rVV10 single point, 136 runs: from 7 s (24 atoms, 12 k-points) to 25 s (40 atoms, 18 k-points) on 16 vCPUs (AMD EPYC), summing to 28 min.", "r²SCAN+rVV10 single point, 38 runs: from 12 s (24 atoms, 2×2×2 k-mesh) to 28 s (32 atoms, 6 k-points) on 4 vCPUs (AMD EPYC), summing to 13 min.", "r²SCAN DFPT permittivity and Born charges with their ground state (8 atoms, 80 k-points, further k-points of its own for the field's response): 20 s on 16 vCPUs (AMD EPYC).", "phono3py and FourPhonon, phonon Boltzmann transport with three-phonon scattering and randomly sampled four-phonon processes, after a fit of force constants to given forces (8 atoms, 1,701 three-phonon q-points): 2.6 min on 16 vCPUs (AMD EPYC).", "Together these used 9.2 vCPU-hours."]}}